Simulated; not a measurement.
{"material": "P6₃/mmc CuScO₂(11-22) on Pnnm FeSe₂(101)", "family": "junctions of semiconductors and insulators", "design": {"substrate": "FeSe2", "film": "CuScO2", "fit": 1}, "method": "One abrupt interface between two stoichiometric slabs in vacuum, at 0 K, with the film strained to the substrate. Indices are on the axes of each space group's standard setting. Each crystal was relaxed beforehand in r²SCAN+rVV10 in VASP. The learned potential PET-MAD ranked its faces and endings, and with D3 chose the arrangement, and but for magnetic metals and some other magnets set the film's thinning and inner displacements and each slab's far face, which DFT holds as they are. r²SCAN+rVV10 in our DFT code (PAW, 480 eV, dipole correction) relaxed up to 6 Å on each side of the interface, and the same atoms of each slab alone, for up to three pairs of endings. The values are those of the pair with the highest work of separation less the cost of its two cuts, which is the potential's less what the bare slabs gain in DFT. Band edges are those of the unstrained bulk crystals in HSE06, plus any spin–orbit shift, lined up by the atoms' potentials in each slab's middle, and followed to the interface along any field there. The spin–orbit shifts of FeSe₂ and CuScO₂ are from r²SCAN in VASP.", "check_against_measurements": {"summary": "The valence offsets were compared with published measurements on 103 pairs, whatever face was measured, and the conduction offsets on 40, many of them derived from measured gaps. They were 0.91 and 0.93 eV off (root mean square). Half of the valence offsets were within 0.38 eV, but 19 missed by over 1 eV, and the worst by 3.9 eV. Sorted afterwards, those with a face that is said to be made neutral by a partly filled plane, or with a warning of a field, did no better than predicting no change, and those with a gap of over 6 eV were about 1.2 eV off. The work and the dipole are unchecked. About a fifth of the library was added after this comparison: most of its magnets, ordered alloys and semimetals, every crystal of over 24 atoms, and those with Pr, Nd or a noble gas.", "properties": {"valence offset": {"bar": "missed, with a mean error in a change of 0.92 eV, against a bar of 0.35 and 1.76 for predicting no change", "least_change_taken_as_resolved": "0.95 eV"}, "conduction offset": {"bar": "missed, with a mean error in a change of 0.70 eV, against a bar of 0.35 and 1.42 for predicting no change", "least_change_taken_as_resolved": "0.95 eV"}}}, "warnings": ["Nothing tests how far the two crystals would react in time, or whether this interface could be grown. Other faces, endings or oxygen contents can give very different values."], "caution": "Some of these results are doubtful; see the notes after them.", "substrate": {"formula": "FeSe2", "space_group": "Pnnm", "lattice_lengths_A": [4.77, 5.745, 3.572], "face": "(101)", "cells_in_the_ending": 1, "outer_planes_before_relaxing": "Se₂, Fe₂ at 0.6 Å, Se₂ at 1.2 Å, Se₂ at 2.9 Å", "on_the_relaxed_bare_face": "each element's outermost atom lies at a depth of 0.0 Å for Se and 0.7 Å for Fe", "hse06_gap_eV": 1.55, "r2scan_rvv10_gap_without_spin_orbit_coupling_eV": 0.79, "spin_orbit_coupling_included": true, "bare_ionisation_energy_eV": 5.48, "bare_electron_affinity_eV": 3.92}, "film": {"formula": "CuScO2", "space_group": "P6_3/mmc", "lattice_lengths_A": [3.212, 3.212, 11.378], "face": "(11-22)", "cells_in_the_ending": 1, "outer_planes_before_relaxing": "Cu, Sc₂O₂ at 0.6 Å, O₂ at 1.0 Å, Cu₂ at 1.5 Å (the cut goes through a plane of Cu₂, and leaves it partly filled, with Cu)", "on_the_relaxed_bare_face": "each element's outermost atom lies at a depth of 0.0 Å for O, 0.4 Å for Sc and 0.6 Å for Cu", "note": "The lattice lengths are the unstrained crystal's, and the bare levels the strained film's.", "hse06_gap_eV": 3.65, "r2scan_rvv10_gap_without_spin_orbit_coupling_eV": 2.55, "spin_orbit_coupling_included": true, "bare_ionisation_energy_eV": 5.38, "bare_electron_affinity_eV": 1.72}, "fit": "1 cell of CuScO₂(11-22) on 2 of FeSe₂(101), with [1-100] along [010], in 68.5 Å² and 192 atoms; the film is strained by +3.3% and +0.8% in the plane and −1.3% along its normal", "values": {"valence_offset_eV": -0.2, "conduction_offset_eV": 1.9, "work_of_separation_J_per_m2": 1.18, "shortest_distance_across_A": 2.01, "interface_dipole_eV": -0.3, "alignment": "straddling (type I), with the lower conduction edge in FeSe₂ and the higher valence edge in FeSe₂"}, "standard_errors": {}, "definitions": {"valence_offset_eV": "The film's valence edge less the substrate's.", "conduction_offset_eV": "The film's conduction edge less the substrate's.", "work_of_separation_J_per_m2": "The energy to part the interface into two relaxed slabs, with the film still strained.", "shortest_distance_across_A": "The shortest distance between an atom of the substrate and one of the film.", "interface_dipole_eV": "How far joining raises the film's levels against the substrate's, from where a common vacuum level puts them."}, "search": ["the learned potential PET-MAD, with D3's dispersion, relaxed 48 placings of 3 pairs of endings, and has a work of separation of 1.24 J/m² for this one", "FeSe₂ ends, before relaxing and in one cell of its face, in Se₂, Fe₂ at 0.6 Å, Se₂ at 1.2 Å, Se₂ at 2.9 Å", "CuScO₂ ends, before relaxing and in one cell of its face, in Cu, Sc₂O₂ at 0.6 Å, O₂ at 1.0 Å, Cu₂ at 1.5 Å (the cut goes through a plane of Cu₂, and leaves it partly filled, with Cu)"], "other_endings": ["in the same DFT with CuScO₂ ending in O, Cu at 0.5 Å, Sc₂O at 1.2 Å, O₂ at 1.5 Å (the cut goes through a plane of Sc₂O₂, and leaves it partly filled, with O), which ranks 0.18 J/m² behind: valence offset −0.66 eV, conduction offset +1.44 eV, dipole −0.18 eV and work of separation 0.89 J/m², with a bare ionisation energy of 5.96 eV for CuScO₂ and O–Fe nearest across (its joined cell's furthest atom, of O, moved 0.83 Å)", "in the same DFT with CuScO₂ ending in ScO, O at 0.6 Å, Cu₂ at 1.0 Å, Sc₂O₂ at 1.7 Å (the cut goes through a plane of Sc₂O₂, and leaves it partly filled, with ScO), which ranks 0.33 J/m² behind: valence offset −0.13 eV, conduction offset +1.97 eV, dipole −0.25 eV and work of separation 0.86 J/m², with a bare ionisation energy of 5.35 eV for CuScO₂ and O–Fe nearest across (its joined cell's furthest atom, of Cu, moved 1.56 Å; less sure, for a rearranged joined cell and a rearranged bare slab)"], "bonding": "shortest distance across 2.01 Å (O–Fe, the film's atom first); contacts within 1.17 times their covalent radii and 0.7 Å of both atoms' shortest: O–Fe 2.9 per nm² at 2.01–2.19 Å, Cu–Se 1.5 per nm² at 2.34 Å, Sc–Se 5.8 per nm² at 2.70–3.07 Å", "structure": {"cell_A": [[5.745, 0.0, 0.0], [0.0, 11.919, 0.0], [0.0, 0.0, 53.76]], "symbols": "Se Se Fe Fe Se Se Se Se Fe Fe Se Se Se Se Fe Fe Se Se Se Se Fe Fe Se Se Se Se Fe Fe Se Se Se Se Fe Fe Se Se Se Se Fe Fe Se Se Se Se Fe Fe Se Se Se Se Fe Fe Se Se Se Se Fe Fe Se Se Se Se Fe Fe Se Se Se Se Fe Fe Se Se Se Se Fe Fe Se Se Se Se Fe Fe Se Se Se Se Fe Fe Se Se Se Se Fe Fe Se Se Cu O O Sc Sc O O Cu Cu O O Sc Sc O O Cu Cu O O Sc Sc O O Cu Cu O O Sc Sc O O Cu Cu O O Sc Sc O O Cu Cu O O Sc Sc O O Cu Cu O O Sc Sc O O Cu Cu O O Sc Sc O O Cu Cu O O Sc Sc O O Cu Cu O O Sc Sc O O Cu Cu O O Sc Sc O O Cu Cu O O Sc Sc O O Cu", "substrate_atoms": 96, "positions_from_the_learned_potential_A": [[2.11, 2.13, 6.92], [0.75, 5.12, 6.92], [0.08, 2.99, 7.64], [2.79, 0.01, 7.64], [3.63, 3.77, 8.02], [4.98, 0.79, 8.02], [2.11, 0.09, 9.77], [0.76, 3.07, 9.77], [0.0, 0.93, 10.33], [2.87, 3.91, 10.33], [3.63, 1.74, 10.94], [4.99, 4.72, 10.94], [2.12, 3.93, 12.58], [0.75, 0.95, 12.58], [0.0, 4.74, 13.19], [2.87, 1.76, 13.19], [3.62, 5.56, 13.8], [4.99, 2.58, 13.8], [2.12, 1.79, 15.43], [0.75, 4.77, 15.43], [0.0, 2.6, 16.04], [2.87, 5.58, 16.04], [3.62, 3.42, 16.66], [4.99, 0.44, 16.66], [2.12, 5.61, 18.29], [0.75, 2.63, 18.29], [0.0, 0.46, 18.9], [2.87, 3.44, 18.9], [3.62, 1.28, 19.51], [4.99, 4.26, 19.51], [2.12, 3.47, 21.15], [0.75, 0.49, 21.15], [0.0, 4.28, 21.76], [2.87, 1.3, 21.76], [3.62, 5.1, 22.37], [4.99, 2.12, 22.37], [2.12, 1.32, 24.0], [0.75, 4.31, 24.01], [0.01, 2.14, 24.6], [2.88, 5.11, 24.62], [3.64, 2.97, 25.17], [5.01, 5.92, 25.26], [2.11, 5.18, 26.94], [0.79, 2.23, 26.82], [5.74, 0.04, 27.49], [2.96, 3.0, 27.33], [3.59, 0.88, 27.97], [5.03, 3.78, 28.09], [2.11, 8.09, 6.92], [0.75, 11.07, 6.92], [0.08, 8.95, 7.64], [2.79, 5.97, 7.64], [3.63, 9.73, 8.02], [4.98, 6.75, 8.02], [2.11, 6.05, 9.77], [0.76, 9.03, 9.77], [0.0, 6.89, 10.33], [2.87, 9.87, 10.33], [3.63, 7.7, 10.94], [4.99, 10.68, 10.94], [2.12, 9.89, 12.58], [0.75, 6.91, 12.58], [0.0, 10.7, 13.19], [2.87, 7.72, 13.19], [3.62, 11.52, 13.8], [4.99, 8.54, 13.8], [2.12, 7.75, 15.43], [0.75, 10.73, 15.43], [0.0, 8.56, 16.04], [2.87, 11.54, 16.04], [3.62, 9.38, 16.66], [4.99, 6.4, 16.66], [2.12, 11.57, 18.29], [0.75, 8.59, 18.29], [0.0, 6.42, 18.9], [2.87, 9.4, 18.9], [3.62, 7.24, 19.51], [4.99, 10.22, 19.51], [2.12, 9.43, 21.15], [0.75, 6.45, 21.15], [0.0, 10.24, 21.76], [2.87, 7.26, 21.76], [3.62, 11.06, 22.37], [4.99, 8.08, 22.37], [2.11, 7.28, 24.01], [0.75, 10.26, 24.02], [5.74, 8.09, 24.63], [2.88, 11.07, 24.62], [3.63, 8.91, 25.17], [5.02, 11.89, 25.23], [2.14, 11.13, 26.9], [0.76, 8.15, 26.9], [5.68, 5.99, 27.58], [2.93, 8.95, 27.32], [3.56, 6.85, 28.03], [5.0, 9.73, 28.0], [0.5, 1.76, 46.26], [0.63, 9.68, 46.84], [0.06, 3.5, 46.8], [4.66, 10.37, 46.43], [1.77, 4.49, 46.38], [2.93, 11.48, 46.24], [3.52, 5.47, 46.24], [2.83, 1.27, 45.75], [3.6, 7.18, 45.67], [3.65, 8.99, 45.36], [2.75, 3.06, 45.36], [1.72, 10.07, 45.28], [4.65, 4.13, 45.2], [5.55, 11.01, 44.7], [0.82, 5.05, 44.73], [5.53, 0.83, 44.18], [0.82, 6.83, 44.24], [0.78, 8.6, 43.86], [5.61, 2.62, 43.83], [4.6, 9.51, 43.51], [1.78, 3.58, 43.48], [2.74, 10.52, 43.24], [3.67, 4.55, 43.27], [2.75, 0.36, 42.76], [3.65, 6.33, 42.81], [3.65, 8.09, 42.3], [2.73, 2.15, 42.31], [1.75, 9.11, 42.08], [4.62, 3.15, 42.05], [5.59, 10.06, 41.75], [0.79, 4.1, 41.75], [5.59, 11.83, 41.27], [0.79, 5.87, 41.27], [0.78, 7.65, 40.79], [5.59, 1.69, 40.79], [4.62, 8.63, 40.51], [1.75, 2.67, 40.51], [2.72, 9.62, 40.22], [3.66, 3.66, 40.22], [2.72, 11.39, 39.74], [3.66, 5.43, 39.74], [3.66, 7.21, 39.27], [2.72, 1.25, 39.27], [1.75, 8.19, 38.98], [4.62, 2.23, 38.98], [5.59, 9.18, 38.7], [0.79, 3.22, 38.7], [5.59, 10.95, 38.21], [0.79, 4.99, 38.22], [0.78, 6.77, 37.74], [5.59, 0.81, 37.74], [4.62, 7.75, 37.46], [1.75, 1.79, 37.46], [2.72, 8.74, 37.17], [3.66, 2.78, 37.17], [2.72, 10.51, 36.69], [3.66, 4.55, 36.69], [3.66, 6.33, 36.22], [2.72, 0.37, 36.22], [1.75, 7.31, 35.93], [4.62, 1.35, 35.93], [5.59, 8.3, 35.65], [0.79, 2.34, 35.65], [5.59, 10.07, 35.16], [0.79, 4.11, 35.17], [0.8, 5.88, 34.72], [5.59, 11.85, 34.73], [4.64, 6.84, 34.38], [1.74, 0.89, 34.4], [2.73, 7.82, 34.12], [3.64, 1.88, 34.14], [2.69, 9.59, 33.66], [3.67, 3.65, 33.66], [3.7, 5.41, 33.19], [2.68, 11.37, 33.21], [1.8, 6.36, 32.94], [4.58, 0.42, 32.97], [5.63, 7.32, 32.58], [0.74, 1.38, 32.58], [5.61, 9.1, 32.23], [0.78, 3.13, 32.05], [0.84, 4.92, 31.67], [5.57, 10.87, 31.77], [4.71, 5.9, 31.22], [1.69, 11.83, 31.27], [2.76, 6.91, 31.14], [3.6, 0.92, 31.18], [2.73, 8.68, 30.76], [3.59, 2.71, 30.79], [3.54, 4.46, 30.35], [2.75, 10.42, 30.32], [1.85, 5.53, 29.97], [4.53, 11.35, 30.11], [0.09, 6.35, 29.52], [0.56, 0.4, 29.54], [0.2, 2.26, 29.61]], "relaxed_positions_A": [[2.11, 2.13, 6.92], [0.75, 5.12, 6.92], [0.08, 2.99, 7.64], [2.79, 0.01, 7.64], [3.63, 3.77, 8.02], [4.98, 0.79, 8.02], [2.11, 0.09, 9.77], [0.76, 3.07, 9.77], [0.0, 0.93, 10.33], [2.87, 3.91, 10.33], [3.63, 1.74, 10.94], [4.99, 4.72, 10.94], [2.12, 3.93, 12.58], [0.75, 0.95, 12.58], [0.0, 4.74, 13.19], [2.87, 1.76, 13.19], [3.62, 5.56, 13.8], [4.99, 2.58, 13.8], [2.12, 1.79, 15.43], [0.75, 4.77, 15.43], [0.0, 2.6, 16.04], [2.87, 5.58, 16.04], [3.62, 3.42, 16.66], [4.99, 0.44, 16.66], [2.12, 5.61, 18.29], [0.75, 2.63, 18.29], [0.0, 0.46, 18.9], [2.87, 3.44, 18.9], [3.62, 1.28, 19.51], [4.99, 4.26, 19.51], [2.12, 3.47, 21.15], [0.75, 0.49, 21.15], [0.0, 4.28, 21.76], [2.87, 1.3, 21.76], [3.62, 5.1, 22.37], [4.99, 2.12, 22.37], [2.12, 1.32, 24.0], [0.75, 4.31, 24.01], [0.0, 2.14, 24.6], [2.88, 5.11, 24.62], [3.64, 2.98, 25.19], [5.01, 5.93, 25.27], [2.1, 5.18, 26.94], [0.77, 2.22, 26.82], [5.73, 0.05, 27.46], [2.94, 3.0, 27.34], [3.6, 0.9, 27.95], [5.03, 3.79, 28.1], [2.11, 8.09, 6.92], [0.75, 11.07, 6.92], [0.08, 8.95, 7.64], [2.79, 5.97, 7.64], [3.63, 9.73, 8.02], [4.98, 6.75, 8.02], [2.11, 6.05, 9.77], [0.76, 9.03, 9.77], [0.0, 6.89, 10.33], [2.87, 9.87, 10.33], [3.63, 7.7, 10.94], [4.99, 10.68, 10.94], [2.12, 9.89, 12.58], [0.75, 6.91, 12.58], [0.0, 10.7, 13.19], [2.87, 7.72, 13.19], [3.62, 11.52, 13.8], [4.99, 8.54, 13.8], [2.12, 7.75, 15.43], [0.75, 10.73, 15.43], [0.0, 8.56, 16.04], [2.87, 11.54, 16.04], [3.62, 9.38, 16.66], [4.99, 6.4, 16.66], [2.12, 11.57, 18.29], [0.75, 8.59, 18.29], [0.0, 6.42, 18.9], [2.87, 9.4, 18.9], [3.62, 7.24, 19.51], [4.99, 10.22, 19.51], [2.12, 9.43, 21.15], [0.75, 6.45, 21.15], [0.0, 10.24, 21.76], [2.87, 7.26, 21.76], [3.62, 11.06, 22.37], [4.99, 8.08, 22.37], [2.12, 7.28, 24.01], [0.75, 10.26, 24.02], [5.74, 8.09, 24.63], [2.88, 11.07, 24.62], [3.63, 8.93, 25.19], [5.01, 11.9, 25.23], [2.12, 11.14, 26.9], [0.77, 8.14, 26.9], [5.67, 5.99, 27.54], [2.91, 8.96, 27.33], [3.58, 6.86, 28.01], [5.0, 9.78, 28.0], [0.5, 1.79, 46.27], [0.63, 9.7, 46.85], [0.06, 3.52, 46.8], [4.66, 10.39, 46.43], [1.77, 4.51, 46.39], [2.93, 11.5, 46.25], [3.52, 5.49, 46.25], [2.83, 1.29, 45.76], [3.59, 7.21, 45.68], [3.64, 9.01, 45.37], [2.75, 3.08, 45.36], [1.72, 10.09, 45.29], [4.65, 4.15, 45.21], [5.55, 11.03, 44.71], [0.82, 5.07, 44.74], [5.53, 0.85, 44.19], [0.82, 6.85, 44.25], [0.78, 8.62, 43.86], [5.6, 2.64, 43.84], [4.6, 9.54, 43.52], [1.78, 3.6, 43.49], [2.73, 10.54, 43.25], [3.66, 4.58, 43.28], [2.75, 0.38, 42.77], [3.65, 6.35, 42.81], [3.65, 8.12, 42.31], [2.72, 2.17, 42.32], [1.75, 9.13, 42.09], [4.62, 3.17, 42.05], [5.59, 10.08, 41.76], [0.78, 4.12, 41.76], [5.59, 11.85, 41.27], [0.79, 5.9, 41.27], [0.78, 7.67, 40.8], [5.59, 1.71, 40.8], [4.62, 8.66, 40.52], [1.75, 2.7, 40.51], [2.72, 9.64, 40.23], [3.66, 3.68, 40.23], [2.71, 11.41, 39.75], [3.66, 5.46, 39.75], [3.66, 7.23, 39.27], [2.72, 1.27, 39.27], [1.75, 8.22, 38.99], [4.62, 2.26, 38.99], [5.59, 9.2, 38.71], [0.78, 3.24, 38.71], [5.59, 10.97, 38.22], [0.79, 5.02, 38.22], [0.78, 6.79, 37.75], [5.59, 0.83, 37.75], [4.62, 7.78, 37.46], [1.75, 1.82, 37.46], [2.72, 8.76, 37.18], [3.66, 2.8, 37.18], [2.71, 10.53, 36.7], [3.66, 4.58, 36.7], [3.66, 6.35, 36.22], [2.72, 0.39, 36.22], [1.75, 7.34, 35.94], [4.62, 1.38, 35.94], [5.59, 8.32, 35.65], [0.78, 2.36, 35.65], [5.59, 10.09, 35.17], [0.79, 4.14, 35.17], [0.8, 5.9, 34.73], [5.58, 11.87, 34.74], [4.64, 6.86, 34.39], [1.73, 0.91, 34.4], [2.73, 7.84, 34.13], [3.63, 1.89, 34.14], [2.68, 9.61, 33.66], [3.68, 3.66, 33.66], [3.71, 5.42, 33.19], [2.66, 11.38, 33.21], [1.81, 6.37, 32.95], [4.56, 0.42, 32.99], [5.64, 7.33, 32.58], [0.73, 1.41, 32.59], [5.61, 9.12, 32.23], [0.78, 3.15, 32.07], [0.85, 4.94, 31.69], [5.56, 10.89, 31.78], [4.72, 5.92, 31.23], [1.67, 11.86, 31.28], [2.77, 6.94, 31.15], [3.58, 0.94, 31.19], [2.71, 8.72, 30.78], [3.57, 2.74, 30.86], [3.53, 4.47, 30.36], [2.73, 10.44, 30.31], [1.86, 5.56, 29.98], [4.51, 11.37, 30.12], [0.1, 6.32, 29.52], [0.52, 0.44, 29.55], [0.13, 2.3, 29.71]], "largest_force_eV_per_A": 0.066}, "notes_on_the_results": {"warnings": ["CuScO₂'s bare levels, and so the dipole, are those of its partly filled plane, and may be far from a real surface's. So may the line-up, where the crystals hardly bond.", "Alone, the slab of CuScO₂ has rearranged, moving an atom of Cu by 1.3 Å, much as in the joined cell. Its bare levels are that slab's, and the work is measured against it.", "The comparison with measurements had no search of the whole zone, and took every spin–orbit shift from r²SCAN, so it doesn't test how the edges of FeSe₂ are found here."]}, "run_times": ["structure search with the learned potential PET-MAD and D3 (192 atoms): 495 s on 16 vCPUs (AMD EPYC).", "r²SCAN+rVV10 potentials and edges of a bulk crystal in our DFT code, 2 runs (6 to 8 atoms): 4 to 6 s each on 16 vCPUs (AMD EPYC).", "HSE06 band edges of a bulk crystal in our DFT code, 2 runs (6 to 8 atoms): 6 to 12 s each on 16 vCPUs (AMD EPYC).", "r²SCAN+rVV10 relaxation of a slab in our DFT code, 8 runs (96 to 192 atoms): 98 to 3,716 s each on 16 vCPUs (AMD EPYC, Intel Xeon).", "r²SCAN+rVV10 single point of a slab in our DFT code, 7 runs (96 to 192 atoms): 53 to 1,500 s each on 16 vCPUs (AMD EPYC, Intel Xeon).", "HSE06 band edges of FeSe₂, at listed points and over the zone, in our DFT code (6 atoms): 11 s on 16 vCPUs (AMD EPYC).", "HSE06 band edges of CuScO₂, at listed points and over the zone, in our DFT code (8 atoms): 10 s on 16 vCPUs (AMD EPYC)."]}